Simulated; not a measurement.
{"formula": "Po2Se3", "space_group": "C2/m", "property": "Bader charges", "method": {"name": "r²SCAN+rVV10, with Bader's analysis of the density", "program": "our DFT code", "known_error": "In our tests on over 100 crystals, our DFT code's and VASP's mean charges of an element differed by 0.01 e in the median, and by about 0.3 e at most, in perchlorates, where our DFT code's match a calculation with all the electrons."}, "notes": ["Sites are numbered by element in the order of the structure's list, and are given only where an element's atoms differ by 0.05 e or more.", "A Bader charge is not an oxidation state: in a salt it's usually smaller, and in an alloy it also counts how the atoms share the space.", "Our own script averages the atoms' charges, and gives any maximum of the density on a bond between two like atoms of a non-metal or metalloid to those atoms.", "Electrons between the atoms, as in an electride, count as an atom's unless the density has a maximum there.", "The values leave out spin–orbit coupling.", "The remaining notes are on the crystal's structure and ground state.", "Nearly all the compounds of Po from which the hull is built are copies of like elements' compounds, so a missing competing phase is likelier than usual."], "caution": "The crystal's structure or ground state is in some doubt; see the notes after the results.", "values": {"mean_charges_e": {"Po": 0.81, "Se": -0.54}, "charges_of_unlike_sites_e": {"Po1": 0.69, "Po2": 0.93, "Se1": -0.49, "Se2": -0.65, "Se3": -0.48}, "mean_basin_volumes_Å3": {"Po": 27.5, "Se": 29.5}}, "structure": {"cell": {"a": 13.832, "b": 4.44, "c": 9.736, "beta": 106.28}, "sites": [["Po", "4i", 0.1007, 0, 0.4486], ["Po", "4i", 0.2931, 0, 0.8522], ["Se", "4i", 0.1215, 0, 0.9648], ["Se", "4i", 0.3042, 0, 0.3501], ["Se", "4i", 0.4676, 0, 0.7419]], "relaxed_in": "r²SCAN+rVV10", "starting_structure": "a guess, made by putting other elements into another crystal's structure, with its cell estimated from like compounds, by learned potentials and a fit to DFT's volumes"}, "ground_state": {"method": "r²SCAN+rVV10", "program": "our DFT code", "energy_above_hull_meV_per_atom": 19, "magnetic_order": "none"}, "notes_on_the_results": {"notes": ["The remaining notes are on the crystal's structure and ground state.", "The crystal's relaxation moved far from the starting structure.", "The crystal's strongest bonds, judged by their lengths, formed layers before its relaxation, and now form a three-dimensional network.", "The crystal lies 19 meV per atom above another structure of this formula, one built by analogy with a form of Bi₂Se₃, in space group Pnma."]}, "run_times": {"this_property": ["Our DFT code, r²SCAN+rVV10 single point with Bader charges (10 atoms, 375 k-points): 37 s on 16 vCPUs (Intel Xeon)."]}}